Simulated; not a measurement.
{"series": "Pairs of C on a site of O with a defect on a site of O in monoclinic HfO2, at the charge -2", "what_changes": "the partner", "about": "These values are gathered from the members' own records, and the series may have further members that aren't given here. A pair of members is compared in the methods that have both. The methods disagree on it if two put it in opposite orders, each by more than any stated margin, and it's otherwise too close to tell if one is within that margin. Signs are counted likewise. A percentage is null where the mean size is within the margin. Agreement between methods doesn't show that they're right.", "quantities": [{"quantity": "the relaxation volume with the Fermi level tied to the valence band's edge, in Å³", "methods_and_checks": ["Plane-wave PAW DFT, from supercells' stresses, with each method on its own lattice. Against measurements, and as a share of their mean size, HSE06 missed the volumes of 12 dopants in Si, Ge, GaAs and diamond by 20% on average, the pressure shifts of 16 levels in Si, Ge, GaAs and InP by 19%, and the traceless dipoles of 6 defects in Si and diamond by 26%, with every clear sign right. Most of those levels' shifts are largely the band's own. No other host was checked, and so no oxide or nitride."], "members": [{"member": "S on a site of O", "HSE06": 11.9, "DD-r²SCAN": 13.4, "r²SCAN": 13.1}, {"member": "a vacancy of O", "HSE06": 6.1, "DD-r²SCAN": 8.5, "r²SCAN": 7.7}], "agreement": {"margin": 0.7, "all methods": {"on_each_member's_sign": {"agree": 2, "disagree": 0}, "on_each_pair's_order": {"agree": 1, "disagree": 0}}, "DD-r²SCAN against HSE06": {"on_each_member's_sign": {"agree": 2, "disagree": 0}, "on_each_pair's_order": {"agree": 1, "disagree": 0}, "mean_difference": 1.95, "mean_absolute_difference_as_percent_of_the_mean_size": 21.7, "mean_absolute_difference_in_changes_between_members_as_percent_of_their_mean_size": 15.5}, "r²SCAN against HSE06": {"on_each_member's_sign": {"agree": 2, "disagree": 0}, "on_each_pair's_order": {"agree": 1, "disagree": 0}, "mean_difference": 1.4, "mean_absolute_difference_as_percent_of_the_mean_size": 15.6, "mean_absolute_difference_in_changes_between_members_as_percent_of_their_mean_size": 6.9}}}]}